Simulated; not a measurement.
{"material": "P6₃mc CdSe(10-10) on P-3m1 BaMg₂Sb₂(0001)", "family": "junctions of semiconductors and insulators", "design": {"substrate": "BaMg2Sb2", "film": "CdSe", "fit": 1}, "method": "One abrupt interface between two stoichiometric slabs in vacuum, at 0 K, with the film strained to the substrate. Indices are on the axes of each space group's standard setting. Each crystal was relaxed beforehand in r²SCAN+rVV10 in VASP. The learned potential PET-MAD ranked its faces and endings, and with D3 chose the arrangement, and but for magnetic metals and some other magnets set the film's thinning and inner displacements and each slab's far face, which DFT holds as they are. r²SCAN+rVV10 in our DFT code (PAW, 480 eV, dipole correction) relaxed up to 6 Å on each side of the interface, and the same atoms of each slab alone, for up to three pairs of endings. The values are those of the pair with the highest work of separation less the cost of its two cuts, which is the potential's less what the bare slabs gain in DFT. Band edges are those of the unstrained bulk crystals in HSE06, plus any spin–orbit shift from r²SCAN in VASP, lined up by the atoms' potentials in each slab's middle, and followed to the interface along any field there.", "check_against_measurements": {"summary": "The valence offsets were compared with published measurements on 103 pairs, whatever face was measured, and the conduction offsets on 40, many of them derived from measured gaps. They were 0.91 and 0.93 eV off (root mean square). Half of the valence offsets were within 0.38 eV, but 19 missed by over 1 eV, and the worst by 3.9 eV. Sorted afterwards, those with a face that is said to be made neutral by a partly filled plane, or with a warning of a field, did no better than predicting no change, and those with a gap of over 6 eV were about 1.2 eV off. The work and the dipole are unchecked. About a fifth of the library was added after this comparison: most of its magnets, ordered alloys and semimetals, every crystal of over 24 atoms, and those with Pr, Nd or a noble gas.", "properties": {"valence offset": {"bar": "missed, with a mean error in a change of 0.92 eV, against a bar of 0.35 and 1.76 for predicting no change", "least_change_taken_as_resolved": "0.95 eV"}, "conduction offset": {"bar": "missed, with a mean error in a change of 0.70 eV, against a bar of 0.35 and 1.42 for predicting no change", "least_change_taken_as_resolved": "0.95 eV"}}}, "warnings": ["Nothing tests how far the two crystals would react in time, or whether this interface could be grown. Other faces, endings or oxygen contents can give very different values."], "substrate": {"formula": "BaMg2Sb2", "space_group": "P-3m1", "lattice_lengths_A": [4.776, 4.776, 8.149], "face": "(0001)", "cells_in_the_ending": 1, "outer_planes_before_relaxing": "Mg, Sb at 0.9 Å", "on_the_relaxed_bare_face": "each element's outermost atom lies at a depth of 0.0 Å for Mg, 0.5 Å for Sb and 2.8 Å for Ba", "hse06_gap_eV": 1.17, "r2scan_rvv10_gap_without_spin_orbit_coupling_eV": 1.16, "spin_orbit_coupling_included": true, "bare_ionisation_energy_eV": 4.18, "bare_electron_affinity_eV": 3.02}, "film": {"formula": "CdSe", "space_group": "P6_3mc", "lattice_lengths_A": [4.328, 4.328, 7.049], "face": "(10-10)", "cells_in_the_ending": 1, "outer_planes_before_relaxing": "CdSe, CdSe at 1.2 Å", "on_the_relaxed_bare_face": "each element's outermost atom lies at a depth of 0.0 Å for Se and 0.9 Å for Cd", "note": "The lattice lengths are the unstrained crystal's, and the bare levels the strained film's.", "hse06_gap_eV": 1.46, "r2scan_rvv10_gap_without_spin_orbit_coupling_eV": 1.08, "spin_orbit_coupling_included": true, "bare_ionisation_energy_eV": 6.21, "bare_electron_affinity_eV": 4.75}, "fit": "2 cells of CdSe(10-10) on 3 of BaMg₂Sb₂(0001), with [1-213] along [1-100], in 59.3 Å² and 93 atoms; the film is strained by +1.6% and −4.5% in the plane and +1.7% along its normal", "values": {"valence_offset_eV": -0.73, "conduction_offset_eV": -0.44, "work_of_separation_J_per_m2": 0.68, "shortest_distance_across_A": 2.57, "interface_dipole_eV": 1.29, "alignment": "staggered (type II), with the lower conduction edge in CdSe and the higher valence edge in BaMg₂Sb₂"}, "standard_errors": {}, "definitions": {"valence_offset_eV": "The film's valence edge less the substrate's.", "conduction_offset_eV": "The film's conduction edge less the substrate's.", "work_of_separation_J_per_m2": "The energy to part the interface into two relaxed slabs, with the film still strained.", "shortest_distance_across_A": "The shortest distance between an atom of the substrate and one of the film.", "interface_dipole_eV": "How far joining raises the film's levels against the substrate's, from where a common vacuum level puts them."}, "search": ["the learned potential PET-MAD, with D3's dispersion, relaxed 32 placings, and has a work of separation of 0.71 J/m² for this one", "BaMg₂Sb₂ ends, before relaxing and in one cell of its face, in Mg, Sb at 0.9 Å", "CdSe ends, before relaxing and in one cell of its face, in CdSe, CdSe at 1.2 Å"], "other_endings": [], "bonding": "shortest distance across 2.57 Å (Se–Mg, the film's atom first); contacts within 1.17 times their covalent radii and 0.7 Å of both atoms' shortest: Se–Mg 3.4 per nm² at 2.57 Å, Cd–Sb 3.4 per nm² at 2.90–2.94 Å, Cd–Mg 3.4 per nm² at 3.13–3.22 Å", "structure": {"cell_A": [[0.0, 8.272, 0.0], [-7.164, -4.136, 0.0], [0.0, 0.0, 60.48]], "symbols": "Mg Sb Ba Sb Mg Mg Sb Ba Sb Mg Mg Sb Ba Sb Mg Mg Sb Ba Sb Mg Mg Sb Ba Sb Mg Mg Sb Ba Sb Mg Mg Sb Ba Sb Mg Mg Sb Ba Sb Mg Mg Sb Ba Sb Mg Cd Se Cd Se Cd Se Cd Se Cd Se Cd Se Cd Se Cd Se Cd Se Cd Se Cd Se Cd Se Cd Se Cd Se Cd Se Cd Se Cd Se Cd Se Cd Se Cd Se Cd Se Cd Se Cd Se Cd Se", "substrate_atoms": 45, "positions_from_the_learned_potential_A": [[-2.39, 1.38, 7.77], [-4.78, 2.76, 8.3], [-4.77, 0.0, 10.61], [-2.39, 1.38, 12.79], [-4.78, 2.76, 13.67], [-2.39, 1.38, 15.69], [-4.78, 2.76, 16.56], [-4.78, 0.0, 18.75], [-2.39, 1.38, 20.94], [-4.78, 2.76, 21.82], [-2.39, 1.38, 23.83], [-4.78, 2.76, 24.71], [-4.83, 0.0, 26.86], [-2.47, 1.35, 28.85], [-4.73, 2.79, 29.93], [-4.78, -2.76, 7.77], [-0.0, 2.76, 8.3], [-7.16, -4.13, 10.61], [-4.78, -2.76, 12.79], [0.0, 2.76, 13.67], [-4.78, -2.76, 15.69], [0.0, 2.76, 16.56], [0.0, 0.0, 18.75], [-4.78, -2.76, 20.94], [0.0, 2.76, 21.82], [-4.78, -2.76, 23.83], [0.0, 2.76, 24.71], [-7.13, 4.13, 26.92], [-4.72, -2.66, 29.16], [-0.19, 2.51, 29.94], [-0.0, 5.52, 7.77], [-2.39, -1.38, 8.3], [-2.39, 4.14, 10.61], [-7.16, 1.38, 12.79], [-2.39, 6.89, 13.67], [-7.16, 1.38, 15.69], [-2.39, 6.89, 16.56], [-2.39, 4.14, 18.75], [-7.16, 1.38, 20.94], [-2.39, 6.89, 21.82], [-7.16, 1.38, 23.83], [-2.39, 6.89, 24.71], [-2.38, 4.14, 26.92], [-7.13, 1.29, 29.28], [-2.28, -1.28, 29.69], [-5.51, 2.64, 51.81], [-6.68, 0.61, 52.71], [-1.66, 5.17, 51.28], [-3.02, 2.82, 51.1], [-3.47, 2.03, 48.61], [-4.8, -0.26, 48.74], [-7.03, 0.0, 47.37], [-1.19, 1.84, 47.33], [-5.24, 3.1, 44.85], [-6.57, 0.81, 44.9], [-1.66, 5.17, 43.56], [-2.98, 2.87, 43.52], [-3.45, 2.07, 41.04], [-4.78, -0.23, 41.08], [-7.03, 0.0, 39.75], [-1.19, 1.84, 39.7], [-5.24, 3.1, 37.23], [-6.57, 0.81, 37.27], [-1.63, 5.22, 35.87], [-2.94, 2.92, 35.96], [-3.09, 1.94, 33.53], [-4.71, -0.16, 33.4], [-6.87, 0.7, 32.14], [-0.74, 2.25, 32.44], [-1.92, 0.57, 51.81], [-3.1, -1.46, 52.71], [-5.24, -1.03, 51.28], [-6.6, -3.39, 51.1], [-7.05, 4.09, 48.61], [-1.22, 5.94, 48.74], [-3.45, 6.21, 47.37], [-4.77, 3.91, 47.33], [-1.66, 1.03, 44.85], [-2.98, -1.26, 44.9], [-5.24, -1.03, 43.56], [-6.56, -3.33, 43.52], [-7.03, 4.14, 41.04], [-1.19, 5.98, 41.08], [-3.45, 6.21, 39.75], [-4.77, 3.91, 39.7], [-1.66, 1.03, 37.23], [-2.98, -1.26, 37.27], [-5.22, -0.99, 35.89], [-6.54, -3.3, 35.96], [-0.02, -0.0, 33.57], [-1.6, 6.17, 33.36], [-4.09, -2.33, 32.04], [-4.89, 3.48, 32.41]], "relaxed_positions_A": [[-2.39, 1.38, 7.77], [-4.78, 2.76, 8.3], [-4.77, 0.0, 10.61], [-2.39, 1.38, 12.79], [-4.78, 2.76, 13.67], [-2.39, 1.38, 15.69], [-4.78, 2.76, 16.56], [-4.78, 0.0, 18.75], [-2.39, 1.38, 20.94], [-4.78, 2.76, 21.82], [-2.39, 1.38, 23.83], [-4.78, 2.76, 24.71], [-4.82, 0.01, 26.86], [-2.47, 1.35, 28.88], [-4.72, 2.79, 29.95], [-4.78, -2.76, 7.77], [-0.0, 2.76, 8.3], [-7.16, -4.13, 10.61], [-4.78, -2.76, 12.79], [0.0, 2.76, 13.67], [-4.78, -2.76, 15.69], [0.0, 2.76, 16.56], [0.0, 0.0, 18.75], [-4.78, -2.76, 20.94], [0.0, 2.76, 21.82], [-4.78, -2.76, 23.83], [0.0, 2.76, 24.71], [-7.14, 4.13, 26.91], [-4.71, -2.66, 29.18], [-0.18, 2.5, 29.96], [-0.0, 5.52, 7.77], [-2.39, -1.38, 8.3], [-2.39, 4.14, 10.61], [-7.16, 1.38, 12.79], [-2.39, 6.89, 13.67], [-7.16, 1.38, 15.69], [-2.39, 6.89, 16.56], [-2.39, 4.14, 18.75], [-7.16, 1.38, 20.94], [-2.39, 6.89, 21.82], [-7.16, 1.38, 23.83], [-2.39, 6.89, 24.71], [-2.38, 4.13, 26.91], [-7.12, 1.29, 29.28], [-2.26, -1.27, 29.77], [-5.51, 2.64, 51.8], [-6.69, 0.61, 52.7], [-1.67, 5.18, 51.26], [-3.02, 2.82, 51.09], [-3.48, 2.03, 48.59], [-4.8, -0.26, 48.73], [-7.04, 0.0, 47.36], [-1.2, 1.84, 47.31], [-5.25, 3.1, 44.84], [-6.57, 0.81, 44.88], [-1.67, 5.17, 43.54], [-2.99, 2.88, 43.5], [-3.46, 2.07, 41.03], [-4.78, -0.22, 41.07], [-7.04, 0.0, 39.73], [-1.2, 1.84, 39.69], [-5.25, 3.1, 37.21], [-6.57, 0.81, 37.25], [-1.65, 5.22, 35.86], [-2.95, 2.92, 35.95], [-3.07, 1.94, 33.51], [-4.72, -0.14, 33.38], [-6.89, 0.72, 32.12], [-0.72, 2.27, 32.46], [-1.93, 0.57, 51.8], [-3.11, -1.46, 52.7], [-5.25, -1.03, 51.26], [-6.61, -3.38, 51.09], [-7.06, 4.1, 48.59], [-1.22, 5.94, 48.73], [-3.46, 6.21, 47.36], [-4.78, 3.91, 47.31], [-1.66, 1.04, 44.84], [-2.99, -1.26, 44.88], [-5.25, -1.03, 43.54], [-6.57, -3.33, 43.5], [-7.04, 4.14, 41.03], [-1.2, 5.98, 41.07], [-3.46, 6.21, 39.73], [-4.78, 3.91, 39.69], [-1.66, 1.04, 37.21], [-2.99, -1.26, 37.25], [-5.23, -0.98, 35.86], [-6.54, -3.29, 35.96], [-0.03, -0.01, 33.57], [-1.62, 6.17, 33.34], [-4.13, -2.34, 32.04], [-4.9, 3.47, 32.43]], "largest_force_eV_per_A": 0.027}, "run_times": ["structure search with the learned potential PET-MAD and D3 (93 atoms): 72 s on 16 vCPUs (Intel Xeon).", "r²SCAN+rVV10 potentials and edges of a bulk crystal in our DFT code, 2 runs (4 to 5 atoms): 6 s each on 16 vCPUs (AMD EPYC).", "HSE06 band edges of a bulk crystal in our DFT code, 2 runs (4 to 5 atoms): 8 to 26 s each on 16 vCPUs (AMD EPYC, Intel Xeon).", "r²SCAN+rVV10 relaxation of a slab in our DFT code, 3 runs (45 to 93 atoms): 21 to 165 s each on 16 vCPUs (AMD EPYC, Intel Xeon).", "r²SCAN+rVV10 single point of a slab in our DFT code, 3 runs (45 to 93 atoms): 33 to 392 s each on 16 vCPUs (AMD EPYC, Intel Xeon)."]}